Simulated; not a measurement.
{"formula": "SnPO4", "space_group": "P2_1/c", "property": "Bader charges", "method": {"name": "r²SCAN, with Bader's analysis of the density", "program": "our DFT code", "known_error": "In our tests on over 100 crystals, our DFT code's and VASP's mean charges of an element differed by 0.01 e in the median, and by about 0.3 e at most, in perchlorates, where our DFT code's match a calculation with all the electrons."}, "notes": ["Sites are numbered by element in the order of the structure's list, and are given only where an element's atoms differ by 0.05 e or more.", "A Bader charge is not an oxidation state: in a salt it's usually smaller, and in an alloy it also counts how the atoms share the space.", "Our own script averages the atoms' charges, and gives any maximum of the density on a bond between two like atoms of a non-metal or metalloid to those atoms.", "The values leave out spin–orbit coupling.", "The remaining notes are on the crystal's structure and ground state.", "The gap in r²SCAN is typically 20 to 30% too narrow, by our tests."], "caution": "The crystal's structure or ground state is in some doubt; see the notes after the results.", "values": {"mean_charges_e": {"Sn": 2.16, "P": 3.9, "O": -1.51}, "charges_of_unlike_sites_e": {"Sn1": 1.57, "Sn2": 2.75}, "mean_basin_volumes_Å3": {"Sn": 16.0, "P": 2.8, "O": 15.3}}, "structure": {"cell": {"a": 4.882, "b": 15.014, "c": 9.921, "beta": 117.6}, "sites": [["Sn", "4e", 0.0931, 0.099, 0.4213], ["Sn", "4e", 0.1766, 0.1415, 0.9481], ["P", "4e", 0.1795, 0.7395, 0.8922], ["P", "4e", 0.4607, 0.524, 0.7048], ["O", "4e", 0.0254, 0.6786, 0.4212], ["O", "4e", 0.068, 0.7327, 0.719], ["O", "4e", 0.1168, 0.6539, 0.955], ["O", "4e", 0.1252, 0.5423, 0.6727], ["O", "4e", 0.3258, 0.0055, 0.624], ["O", "4e", 0.4226, 0.1071, 0.84], ["O", "4e", 0.4663, 0.2517, 0.5355], ["O", "4e", 0.4719, 0.0613, 0.1219]], "relaxed_in": "r²SCAN", "starting_structure": "a guess, made by putting other elements into another crystal's structure, and relaxing or resizing it with learned potentials"}, "ground_state": {"method": "r²SCAN", "program": "our DFT code", "energy_above_hull_meV_per_atom": 0, "magnetic_order": "none"}, "notes_on_the_results": {"notes": ["The remaining notes are on the crystal's structure and ground state.", "Learned potentials relaxed some other structures of this formula and put them higher, and DFT didn't calculate them, so one may still be lower."]}, "run_times": {"this_property": ["Our DFT code, r²SCAN single point with Bader charges (48 atoms, 64 k-points): 50 s on 16 vCPUs (AMD EPYC)."]}}